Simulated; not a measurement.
{"material": "P6₃/mmc Pt₂B(10-10) on P-1 Ca₂V₂O₇(001)", "family": "metals on semiconductors and insulators", "design": {"substrate": "Ca2V2O7", "film": "Pt2B", "fit": 1}, "method": "One abrupt interface between two stoichiometric slabs in vacuum, at 0 K, with the film strained to the substrate. Indices are on the axes of each space group's standard setting. Each crystal was relaxed beforehand in r²SCAN+rVV10 in VASP. The learned potential PET-MAD ranked its faces and endings, and with D3 chose the arrangement, and but for magnetic metals and some other magnets set the film's thinning and inner displacements and each slab's far face, which DFT holds as they are. r²SCAN+rVV10 in our DFT code (PAW, 480 eV, dipole correction) relaxed up to 6 Å on each side of the interface, and the same atoms of each slab alone, for up to three pairs of endings. The values are those of the pair with the highest work of separation less the cost of its two cuts, which is the potential's less what the bare slabs gain in DFT. Band edges are those of the unstrained bulk crystals in HSE06, plus any spin–orbit shift from r²SCAN in VASP, lined up by the atoms' potentials in each slab's middle, and followed to the interface along any field there.", "check_against_measurements": {"summary": "The barriers were compared with published measurements on 249 pairs, whatever face was measured and with a pair's two barriers related by its measured gap, and were 0.45 eV off for electrons and 0.53 for holes (root mean square), with the largest misses on wide gaps. Their differences between two substrates under one metal beat predicting none, though for electrons only narrowly without the gaps of over 5 eV, but those between two metals on one substrate didn't: they were 0.44 eV off against 0.38, though 70% of those measured at 0.2 eV or more had the right sign. The works were compared with those of 62 pairs, mostly from liquid drops on ceramics or glass and then raised by 28% (the median by which the solid metals' calculated surface energies exceed their liquids' measured surface tensions), and were 0.76 J/m² too high on average, most of all on nitrides, SiC and diamond, and their differences were worse than predicting none (1.04 against 0.54 J/m²). The dipole is unchecked. Where two metals' barriers were calculated to differ by 0.65 eV or more, the measured difference was typically a third of that, so a ranking of metals is the calculation's, and may not hold in real contacts. The 25 electron barriers that were calculated at 0.6 eV or less, with 1.5 eV or more for holes, were 0.5 eV too low on average. About a fifth of the library was added after this comparison: most of its magnets, ordered alloys and semimetals, every crystal of over 24 atoms, and those with Pr, Nd or a noble gas. Eleven electron barriers with those metals, seven of them Cr's, were then 0.77 eV off, or 0.43 without Cr on BN, which was 2.2 eV too low. Three more were stopped unfinished.", "properties": {"electron barrier": {"bar": "missed, with an error in a change of substrate of 0.63 eV, against a bar of 0.40 and 1.31 for predicting no change", "least_change_taken_as_resolved": "0.65 eV"}, "hole barrier": {"bar": "missed, with an error in a change of substrate of 0.80 eV, against a bar of 0.40 and 1.71 for predicting no change", "least_change_taken_as_resolved": "0.8 eV"}}, "failed": {"a barrier's change between two metals on one substrate": "an error of 0.44 eV, against a bar of 0.40 and 0.38 for predicting no change", "work of separation": "an error in a change of 1.04 J/m², against a bar of 0.45 and 0.54 for predicting no change"}}, "known_limit": "Against measurements of liquid metals on crystals with a gap, this method's works of separation did worse than predicting no change. They are those of ideal, clean faces, and can be many times the measured ones, above all on diamond, SiC and nitrides.", "warnings": ["Nothing tests how far the two crystals would react in time, or whether this interface could be grown. Other faces, endings or oxygen contents can give very different values."], "caution": "Some of these results are doubtful; see the notes after them.", "substrate": {"formula": "Ca2V2O7", "space_group": "P-1", "lattice_lengths_A": [6.649, 6.915, 6.995], "face": "(001)", "cells_in_the_ending": 1, "outer_planes_before_relaxing": "O, O₂ at 1.3 Å, V at 1.8 Å, CaVO at 2.4 Å (the cut goes through a plane of VO₂, and leaves it partly filled, with O)", "on_the_relaxed_bare_face": "each element's outermost atom lies at a depth of 0.0 Å for O, 1.2 Å for V and 2.1 Å for Ca", "hse06_gap_eV": 4.51, "r2scan_rvv10_gap_without_spin_orbit_coupling_eV": 3.19, "spin_orbit_coupling_included": false, "bare_ionisation_energy_eV": 9.27, "bare_electron_affinity_eV": 4.76}, "film": {"formula": "Pt2B", "space_group": "P6_3/mmc", "lattice_lengths_A": [2.923, 2.923, 10.326], "face": "(10-10)", "cells_in_the_ending": 1, "outer_planes_before_relaxing": "Pt₂B, Pt₂B at 0.8 Å, Pt₂B at 2.5 Å", "on_the_relaxed_bare_face": "each element's outermost atom lies at a depth of 0.0 Å for B and 0.3 Å for Pt", "note": "The lattice lengths are the unstrained crystal's, and the bare levels the strained film's.", "bare_work_function_eV": 5.51}, "fit": "3 cells of Pt₂B(10-10) on 2 of Ca₂V₂O₇(001), with [1-210] along [1-10], in 91.3 Å² and 222 atoms; the film is strained by +3.3% and −2.5% in the plane and −0.8% along its normal", "values": {"electron_barrier_eV": 0.74, "hole_barrier_eV": 3.77, "work_of_separation_J_per_m2": 1.43, "shortest_distance_across_A": 1.38, "interface_dipole_eV": 0.01}, "standard_errors": {}, "definitions": {"electron_barrier_eV": "The substrate's conduction edge less the Fermi level.", "hole_barrier_eV": "The Fermi level less the substrate's valence edge.", "work_of_separation_J_per_m2": "The energy to part the interface into two relaxed slabs, with the film still strained.", "shortest_distance_across_A": "The shortest distance between an atom of the substrate and one of the film.", "interface_dipole_eV": "How far joining raises the film's levels against the substrate's, from where a common vacuum level puts them."}, "search": ["the learned potential PET-MAD, with D3's dispersion, relaxed 32 placings of 2 pairs of endings, and has a work of separation of 1.54 J/m² for this one", "Ca₂V₂O₇ ends, before relaxing and in one cell of its face, in O, O₂ at 1.3 Å, V at 1.8 Å, CaVO at 2.4 Å (the cut goes through a plane of VO₂, and leaves it partly filled, with O)", "Pt₂B ends, before relaxing and in one cell of its face, in Pt₂B, Pt₂B at 0.8 Å, Pt₂B at 2.5 Å"], "other_endings": ["in the same DFT with Ca₂V₂O₇ ending in O, CaO₂ at 0.5 Å, CaVO at 1.1 Å, VO at 1.8 Å, which ranks 0.31 J/m² behind: electron barrier 0.77 eV, hole barrier 3.74 eV, dipole +1.45 eV and work of separation 1.06 J/m², with a bare ionisation energy of 7.80 eV for Ca₂V₂O₇ and B–O nearest across (its joined cell's furthest atom, of O, moved 0.61 Å)"], "bonding": "shortest distance across 1.38 Å (B–O, the film's atom first); contacts within 1.17 times their covalent radii and 0.7 Å of both atoms' shortest: B–O 4.4 per nm² at 1.38–1.43 Å, Pt–V 2.2 per nm² at 2.47–2.67 Å, Pt–Ca 2.2 per nm² at 3.19–3.61 Å", "structure": {"cell_A": [[-5.811, 6.864, 0.0], [-7.487, -6.864, 0.0], [0.0, 0.0, 44.8]], "symbols": "O O O V V Ca O O Ca O O O O Ca O O Ca V V O O O O O O V V Ca O O Ca O O O O Ca O Ca O V V O O O O O O V V Ca O O Ca O O O O Ca O O Ca V V O O O O O O V V Ca O O Ca O O O O Ca O O Ca V V O O O O O O V V Ca O O Ca O O O O Ca O Ca O V V O O O O O O V V Ca O O Ca O O O O Ca O O Ca V V O O O Pt Pt B Pt Pt B Pt Pt B Pt Pt B Pt Pt B Pt Pt B Pt Pt B Pt Pt B Pt Pt B Pt Pt B Pt Pt B Pt Pt B Pt Pt B Pt Pt B Pt Pt B Pt Pt B Pt Pt B Pt Pt B Pt Pt B Pt Pt B Pt Pt B Pt Pt B Pt Pt B Pt Pt B Pt Pt B Pt Pt B Pt Pt B Pt Pt B Pt Pt B Pt Pt B", "substrate_atoms": 132, "positions_from_the_learned_potential_A": [[-11.96, 0.09, 6.65], [-9.56, -1.37, 7.33], [-7.47, -3.32, 8.09], [-10.93, -0.21, 7.84], [-8.6, -2.15, 8.57], [-4.47, 3.4, 8.83], [-3.59, 1.3, 8.4], [-11.76, -1.1, 9.04], [-1.43, 1.49, 9.14], [-9.68, -3.14, 9.47], [-7.94, -0.94, 9.56], [-6.23, 1.53, 10.62], [-4.7, 3.74, 11.14], [-5.31, 6.04, 11.14], [-2.51, 1.7, 11.24], [-10.57, -0.66, 11.67], [-9.82, -2.83, 11.75], [-5.65, 2.51, 11.88], [-2.99, 0.55, 12.34], [-8.1, -0.47, 12.49], [-7.79, -3.62, 12.68], [-4.67, 1.53, 12.94], [-5.2, 5.66, 13.71], [-10.41, -2.92, 13.97], [-2.59, 0.82, 14.15], [-7.7, -0.21, 14.3], [-4.21, 4.71, 14.78], [-8.4, -3.68, 14.98], [-7.62, -5.85, 14.98], [-8.19, -1.36, 15.39], [-4.53, 1.22, 15.4], [-5.16, 3.51, 15.58], [-11.07, -1.12, 15.98], [-2.72, 1.34, 16.95], [-8.63, -3.29, 17.35], [-9.26, -1.0, 17.53], [-5.6, 1.57, 17.54], [-5.39, 3.89, 17.95], [-7.01, -0.8, 17.95], [-2.1, 2.37, 18.15], [-6.09, 0.43, 18.63], [-11.2, -0.6, 18.78], [-3.38, 3.13, 18.96], [-8.59, -5.44, 19.22], [-9.12, -1.32, 19.99], [-6.05, 3.82, 20.24], [-5.66, 0.68, 20.43], [-10.79, -0.35, 20.56], [-8.13, -2.25, 21.11], [-4.04, 3.04, 21.16], [-3.24, 0.87, 21.31], [-11.28, -1.51, 21.64], [-0.99, 1.08, 21.63], [-9.06, -3.48, 21.92], [-7.48, -1.23, 22.29], [-5.96, 1.5, 22.89], [-4.08, 3.45, 23.54], [-12.24, -1.1, 23.71], [-1.82, 1.26, 23.95], [-9.99, -1.14, 24.44], [-9.39, -3.37, 24.29], [-5.18, 2.27, 24.15], [-2.11, -0.01, 25.01], [-7.32, -3.75, 25.42], [-4.45, 1.05, 24.95], [-6.42, 6.04, 25.22], [-5.31, 0.09, 6.65], [-2.91, -1.37, 7.33], [-6.64, 3.55, 8.09], [-4.28, -0.21, 7.84], [-7.76, 4.71, 8.57], [-5.3, -3.46, 8.83], [-10.24, 1.3, 8.4], [-5.11, -1.1, 9.04], [-8.08, 1.49, 9.14], [-8.85, 3.72, 9.47], [-1.3, -0.94, 9.56], [-7.07, -5.34, 10.62], [-5.54, -3.12, 11.14], [-6.15, -0.82, 11.14], [-9.16, 1.7, 11.24], [-3.92, -0.66, 11.67], [-3.17, -2.83, 11.75], [-6.49, -4.36, 11.88], [-9.63, 0.55, 12.34], [-1.45, -0.47, 12.49], [-6.95, 3.24, 12.68], [-11.32, 1.53, 12.94], [-6.04, -1.21, 13.71], [-3.76, -2.92, 13.97], [-9.24, 0.82, 14.15], [-1.05, -0.21, 14.3], [-5.04, -2.15, 14.78], [-7.56, 3.19, 14.98], [-6.78, 1.02, 14.98], [-1.54, -1.36, 15.39], [-11.18, 1.22, 15.4], [-6.0, -3.35, 15.58], [-4.42, -1.12, 15.98], [-9.37, 1.34, 16.95], [-7.79, 3.57, 17.35], [-2.61, -1.0, 17.53], [-6.44, -5.29, 17.54], [-6.23, -2.97, 17.95], [-6.17, 6.06, 17.95], [-8.74, 2.37, 18.15], [-12.74, 0.43, 18.63], [-4.55, -0.6, 18.78], [-4.22, -3.73, 18.96], [-7.75, 1.43, 19.22], [-2.47, -1.32, 19.99], [-6.87, -3.02, 20.28], [-12.33, 0.69, 20.44], [-4.14, -0.35, 20.58], [-7.31, 4.58, 21.06], [-4.88, -3.81, 21.19], [-9.94, 0.88, 21.33], [-4.62, -1.49, 21.69], [-7.7, 1.05, 21.52], [-8.31, 3.36, 21.81], [-6.66, 5.57, 22.27], [-6.61, -5.47, 23.22], [-5.05, -3.36, 23.79], [-5.48, -0.86, 23.78], [-8.81, 1.31, 23.95], [-3.22, -1.15, 24.4], [-8.5, 3.6, 24.1], [-6.0, -4.57, 24.48], [-9.13, 0.15, 25.08], [-6.44, 3.21, 25.05], [-10.97, 1.06, 25.52], [-7.41, -0.58, 25.27], [-9.28, 0.55, 37.83], [-11.36, -1.21, 37.83], [-6.58, 3.11, 37.76], [-6.65, 1.08, 37.35], [-4.58, 2.85, 37.36], [-9.35, -1.47, 38.15], [-8.29, -0.56, 35.43], [-10.41, -2.37, 35.43], [-5.61, 1.97, 35.57], [-5.66, -0.05, 34.72], [-3.62, 1.7, 34.72], [-8.38, -2.61, 34.79], [-9.28, 0.57, 33.02], [-11.35, -1.21, 33.02], [-6.58, 3.11, 33.01], [-6.64, 1.08, 32.2], [-4.57, 2.85, 32.21], [-9.35, -1.46, 32.21], [-8.3, -0.63, 30.45], [-10.36, -2.35, 30.47], [-5.61, 2.05, 30.46], [-5.68, -0.02, 29.85], [-3.58, 1.75, 29.74], [-8.43, -2.68, 29.62], [-9.0, 0.5, 27.71], [-11.28, -0.97, 27.88], [-6.43, 3.26, 26.44], [-6.45, 1.35, 27.46], [-4.44, 3.25, 27.41], [-7.28, -0.43, 26.63], [-5.4, -4.02, 37.83], [-7.49, -5.79, 37.83], [-2.71, -1.47, 37.76], [-8.58, 3.37, 37.35], [-6.52, 5.14, 37.36], [-11.29, 0.82, 38.15], [-10.22, 1.73, 35.43], [-12.35, -0.09, 35.43], [-7.55, 4.26, 35.57], [-7.6, 2.24, 34.72], [-5.56, 3.99, 34.72], [-10.32, -0.33, 34.79], [-5.41, -4.01, 33.02], [-7.48, -5.78, 33.02], [-2.7, -1.46, 33.01], [-8.58, 3.37, 32.2], [-6.51, 5.14, 32.21], [-11.29, 0.82, 32.21], [-10.2, 1.63, 30.47], [-12.28, -0.06, 30.51], [-7.57, 4.25, 30.47], [-7.62, 2.22, 29.82], [-5.56, 4.11, 29.75], [-10.23, -0.33, 29.54], [-5.26, -3.98, 27.97], [-7.3, -5.69, 27.86], [-2.73, -1.53, 27.78], [-8.41, 3.31, 27.38], [-6.38, 5.24, 27.33], [-11.01, 0.98, 26.95], [-7.34, -1.73, 37.83], [-9.42, -3.5, 37.83], [-4.65, 0.82, 37.76], [-4.71, -1.21, 37.35], [-2.65, 0.56, 37.36], [-7.41, -3.76, 38.15], [-6.35, -2.85, 35.43], [-8.48, -4.66, 35.43], [-3.67, -0.32, 35.57], [-3.72, -2.34, 34.72], [-1.68, -0.58, 34.72], [-6.45, -4.9, 34.79], [-7.34, -1.72, 33.02], [-9.42, -3.5, 33.02], [-4.64, 0.82, 33.01], [-4.7, -1.21, 32.2], [-2.63, 0.57, 32.21], [-7.41, -3.75, 32.21], [-6.34, -2.9, 30.55], [-8.39, -4.66, 30.51], [-3.65, -0.29, 30.49], [-3.73, -2.3, 29.68], [-1.62, -0.55, 29.8], [-6.38, -4.9, 29.61], [-7.12, -1.89, 28.05], [-9.24, -3.62, 27.9], [-4.35, 1.19, 27.77], [-4.72, -0.91, 27.41], [-2.43, 0.57, 27.38], [-7.36, -3.68, 26.83]], "relaxed_positions_A": [[-11.96, 0.09, 6.65], [-9.56, -1.37, 7.33], [-7.47, -3.32, 8.09], [-10.93, -0.21, 7.84], [-8.6, -2.15, 8.57], [-4.47, 3.4, 8.83], [-3.59, 1.3, 8.4], [-11.76, -1.1, 9.04], [-1.43, 1.49, 9.14], [-9.68, -3.14, 9.47], [-7.94, -0.94, 9.56], [-6.23, 1.53, 10.62], [-4.7, 3.74, 11.14], [-5.31, 6.04, 11.14], [-2.51, 1.7, 11.24], [-10.57, -0.66, 11.67], [-9.82, -2.83, 11.75], [-5.65, 2.51, 11.88], [-2.99, 0.55, 12.34], [-8.1, -0.47, 12.49], [-7.79, -3.62, 12.68], [-4.67, 1.53, 12.94], [-5.2, 5.66, 13.71], [-10.41, -2.92, 13.97], [-2.59, 0.82, 14.15], [-7.7, -0.21, 14.3], [-4.21, 4.71, 14.78], [-8.4, -3.68, 14.98], [-7.62, -5.85, 14.98], [-8.19, -1.36, 15.39], [-4.53, 1.22, 15.4], [-5.16, 3.51, 15.58], [-11.07, -1.12, 15.98], [-2.72, 1.34, 16.95], [-8.63, -3.29, 17.35], [-9.26, -1.0, 17.53], [-5.6, 1.57, 17.54], [-5.39, 3.89, 17.95], [-7.01, -0.8, 17.95], [-2.1, 2.37, 18.15], [-6.09, 0.43, 18.63], [-11.2, -0.6, 18.78], [-3.38, 3.13, 18.96], [-8.59, -5.44, 19.22], [-9.12, -1.32, 19.99], [-6.04, 3.82, 20.22], [-5.67, 0.68, 20.41], [-10.78, -0.33, 20.56], [-8.12, -2.25, 21.11], [-4.02, 3.07, 21.19], [-3.23, 0.91, 21.28], [-11.27, -1.47, 21.66], [-0.98, 1.09, 21.71], [-9.04, -3.47, 21.92], [-7.45, -1.21, 22.26], [-5.9, 1.46, 22.87], [-4.08, 3.45, 23.52], [-12.19, -1.1, 23.77], [-1.85, 1.27, 23.94], [-9.92, -1.16, 24.39], [-9.42, -3.38, 24.33], [-5.16, 2.26, 24.14], [-2.15, -0.02, 24.98], [-7.34, -3.64, 25.39], [-4.41, 1.07, 24.95], [-6.5, 5.99, 25.1], [-5.31, 0.09, 6.65], [-2.91, -1.37, 7.33], [-6.64, 3.55, 8.09], [-4.28, -0.21, 7.84], [-7.76, 4.71, 8.57], [-5.3, -3.46, 8.83], [-10.24, 1.3, 8.4], [-5.11, -1.1, 9.04], [-8.08, 1.49, 9.14], [-8.85, 3.72, 9.47], [-1.3, -0.94, 9.56], [-7.07, -5.34, 10.62], [-5.54, -3.12, 11.14], [-6.15, -0.82, 11.14], [-9.16, 1.7, 11.24], [-3.92, -0.66, 11.67], [-3.17, -2.83, 11.75], [-6.49, -4.36, 11.88], [-9.63, 0.55, 12.34], [-1.45, -0.47, 12.49], [-6.95, 3.24, 12.68], [-11.32, 1.53, 12.94], [-6.04, -1.21, 13.71], [-3.76, -2.92, 13.97], [-9.24, 0.82, 14.15], [-1.05, -0.21, 14.3], [-5.04, -2.15, 14.78], [-7.56, 3.19, 14.98], [-6.78, 1.02, 14.98], [-1.54, -1.36, 15.39], [-11.18, 1.22, 15.4], [-6.0, -3.35, 15.58], [-4.42, -1.12, 15.98], [-9.37, 1.34, 16.95], [-7.79, 3.57, 17.35], [-2.61, -1.0, 17.53], [-6.44, -5.29, 17.54], [-6.23, -2.97, 17.95], [-6.17, 6.06, 17.95], [-8.74, 2.37, 18.15], [-12.74, 0.43, 18.63], [-4.55, -0.6, 18.78], [-4.22, -3.73, 18.96], [-7.75, 1.43, 19.22], [-2.47, -1.32, 19.99], [-6.85, -3.01, 20.26], [-12.34, 0.69, 20.43], [-4.13, -0.33, 20.57], [-7.29, 4.59, 21.06], [-4.87, -3.76, 21.27], [-9.93, 0.93, 21.28], [-4.61, -1.46, 21.68], [-7.7, 1.08, 21.57], [-8.28, 3.39, 21.85], [-6.61, 5.6, 22.23], [-6.62, -5.51, 23.31], [-5.06, -3.37, 23.78], [-5.47, -0.86, 23.79], [-8.75, 1.32, 23.88], [-3.27, -1.14, 24.34], [-8.53, 3.61, 24.2], [-6.01, -4.56, 24.54], [-9.06, 0.14, 25.01], [-6.43, 3.19, 25.02], [-10.85, 1.02, 25.48], [-7.34, -0.52, 25.25], [-9.31, 0.54, 37.78], [-11.39, -1.22, 37.78], [-6.62, 3.1, 37.7], [-6.68, 1.07, 37.29], [-4.62, 2.84, 37.3], [-9.38, -1.48, 38.09], [-8.32, -0.57, 35.37], [-10.45, -2.39, 35.38], [-5.65, 1.96, 35.52], [-5.69, -0.06, 34.66], [-3.66, 1.69, 34.67], [-8.42, -2.62, 34.73], [-9.32, 0.56, 32.96], [-11.39, -1.22, 32.96], [-6.61, 3.1, 32.96], [-6.67, 1.07, 32.15], [-4.6, 2.84, 32.15], [-9.39, -1.47, 32.15], [-8.32, -0.65, 30.39], [-10.38, -2.35, 30.39], [-5.64, 2.04, 30.43], [-5.74, -0.01, 29.82], [-3.59, 1.74, 29.69], [-8.4, -2.69, 29.64], [-8.94, 0.43, 27.66], [-11.32, -0.9, 27.88], [-6.45, 3.27, 26.41], [-6.43, 1.43, 27.47], [-4.37, 3.29, 27.4], [-7.18, -0.38, 26.61], [-5.44, -4.03, 37.78], [-7.52, -5.8, 37.78], [-2.75, -1.48, 37.7], [-8.62, 3.36, 37.29], [-6.56, 5.13, 37.3], [-11.32, 0.8, 38.09], [-10.26, 1.72, 35.37], [-12.38, -0.1, 35.38], [-7.58, 4.25, 35.52], [-7.63, 2.23, 34.66], [-5.59, 3.98, 34.67], [-10.35, -0.34, 34.73], [-5.44, -4.02, 32.96], [-7.51, -5.79, 32.96], [-2.74, -1.48, 32.96], [-8.61, 3.36, 32.15], [-6.54, 5.13, 32.15], [-11.32, 0.81, 32.15], [-10.25, 1.62, 30.41], [-12.34, -0.06, 30.46], [-7.6, 4.22, 30.44], [-7.69, 2.21, 29.79], [-5.56, 4.07, 29.74], [-10.28, -0.34, 29.59], [-5.26, -3.99, 27.9], [-7.29, -5.69, 27.73], [-2.75, -1.54, 27.81], [-8.45, 3.32, 27.37], [-6.35, 5.17, 27.36], [-10.93, 0.99, 26.9], [-7.38, -1.74, 37.78], [-9.46, -3.51, 37.78], [-4.68, 0.81, 37.7], [-4.75, -1.22, 37.29], [-2.68, 0.55, 37.3], [-7.45, -3.77, 38.09], [-6.38, -2.86, 35.37], [-8.51, -4.67, 35.38], [-3.71, -0.33, 35.52], [-3.76, -2.35, 34.66], [-1.72, -0.59, 34.67], [-6.48, -4.91, 34.73], [-7.38, -1.73, 32.96], [-9.45, -3.51, 32.96], [-4.67, 0.81, 32.96], [-4.74, -1.22, 32.15], [-2.67, 0.55, 32.15], [-7.45, -3.76, 32.15], [-6.35, -2.94, 30.51], [-8.39, -4.71, 30.45], [-3.69, -0.29, 30.45], [-3.79, -2.3, 29.63], [-1.64, -0.59, 29.79], [-6.4, -4.91, 29.55], [-7.1, -1.92, 28.0], [-9.23, -3.65, 27.93], [-4.31, 1.23, 27.68], [-4.75, -0.84, 27.41], [-2.38, 0.51, 27.38], [-7.33, -3.67, 26.8]], "largest_force_eV_per_A": 0.078}, "notes_on_the_results": {"warnings": ["Ca₂V₂O₇'s bare levels, and so the dipole, are those of its partly filled plane, and may be far from a real surface's. So may the line-up, where the crystals hardly bond.", "The joined cell has rearranged, moving an atom of O in Ca₂V₂O₇ by 2.6 Å and an atom of B in Pt₂B by 2.5 Å, and another search could end elsewhere."]}, "run_times": ["structure search with the learned potential PET-MAD and D3 (222 atoms): 658 s on 16 vCPUs (Intel Xeon).", "r²SCAN+rVV10 potentials and edges of a bulk crystal in our DFT code (22 atoms): 8 s on 16 vCPUs (AMD EPYC).", "HSE06 band edges of a bulk crystal in our DFT code (22 atoms): 12 s on 60 vCPUs (AMD EPYC).", "r²SCAN+rVV10 relaxation of a slab in our DFT code, 5 runs (90 to 222 atoms): 170 to 1,795 s each on 16 vCPUs (Intel Xeon).", "r²SCAN+rVV10 single point of a slab in our DFT code, 2 runs (222 atoms): 372 to 809 s each on 60 vCPUs (AMD EPYC, Intel Xeon).", "r²SCAN+rVV10 single point of a slab in our DFT code, 3 runs (90 to 132 atoms): 138 to 294 s each on 16 vCPUs (Intel Xeon)."]}